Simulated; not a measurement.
{"property": "cleavage with guests", "host": "Rh", "host_structure": "fcc", "plane": "(1 1 1)", "guest": "H between sites", "coverage": "5.33 per nm², which is 1 in 3 of the plane's own cells", "series": ["The cleavage of fcc Rh on (1 1 1), with guests between sites, 1 in 3 cells", "The cleavage of fcc Rh on (1 1 1), with H between sites"], "definition": "The guests lie in an ordered sheet at the cut. The work of separation is the energy to part the crystal at a cut, per unit area, and so is the sum of the two new faces' energies. The rigid one moves the two sides apart with no atom relaxed, and the traction is its slope with the opening. The relaxed work's change for each guest is the guest's energy on the new face less that in the crystal, which is the segregation energy in Rice and Wang's theory of embrittlement. A negative one weakens the crystal. The number of guests is fixed, as in a fast fracture, and every cell is neutral. The relaxed work takes them from their lowest form in the crystal to their lowest on a face, and the rigid one parts the crystal as it has relaxed around them. The rigid values are those of one cut. The cut one layer further along, or one that leaves the guests on the other half, can be weaker. Other defects of the same atoms in the crystal, such as a guest on a host atom's site, with that atom pushed out, weren't searched, and may be lower. The z axis is the plane's normal, so a slab's upper face is (1 1 1).", "method": "r²SCAN in VASP 6.6.1 (a patched build), on 21 sites that are 15.4 Å thick, in a cell of 4.65 × 4.65 Å at 60°, with about 12.5 Å of vacuum once they're apart. The learned potential PET-MAD ranked the plane's cuts, of which r²SCAN's lowest was taken, and searched the clean faces for a reconstruction in this cell. It then relaxed the guest from a grid over the faces and from just under them, and from the crystal's empty spheres near the cut, in 125 relaxations. r²SCAN relaxed the lowest forms, and every value and structure here is DFT's. In the crystal the plane's lattice and the cell's lean were held, and its height relaxed on the coarser mesh, so the traction at no opening isn't quite zero. The guest was given no moment of its own in its relaxations. In the guest's relaxations, the host's own atoms were given moments only on a face whose clean form has some. Proposed forms in which a layer peels off, or a whole dense plane of a clean face slides onto other sites, were left out, since in a metastable crystal they begin another phase. The slab's middle, with 3 of its atoms, was held as in the crystal. The rest was relaxed on 36 k-points, and the energy is on 100 k-points, with Methfessel–Paxton smearing of 0.16 eV and, where its faces differ, a dipole correction. A relaxation had that only if the slab has a gap and its two vacuum levels differ by over 1 eV. The closed cell has the same points in the plane, and its cut was opened by lengthening its third vector, with fewer points along that as it opens, which can move the curve's tail by up to 3% of the work. All values are from plane waves to 600 eV and the PAW datasets Rh_sv_GW and H_GW. Stresses were corrected for the basis's Pulay stress. Moments, parallel on each face, were tried on any d elements among the atoms that lose bonds. A magnetic state is given if it's over 4 meV lower, so where moments are just setting in, a traction can be too high by a few per cent of the peak. PBEsol, RPBE and r²SCAN+rVV10 repeated the key energies, and the traction at r²SCAN's peak, as single points on its structures, strained to their own lattices, but for r²SCAN+rVV10, which is on r²SCAN's. The other functionals had the starting moments of r²SCAN's magnetic states, and tried no others. Bader's charges are from critic2. Neighbours are listed out to 3.28 Å, or to 1.22 times the nearest one's distance if that is more, and gaps are those on the k-mesh. There is no spin–orbit coupling, zero-point motion or temperature.", "known_errors": "On the cases calculated so far, the main method passed its check against published measurements, most of them taken from abstracts or at second hand: against hydrogen's measured heats of adsorption on metals, less those of solution, the sign was right in 16 of 16. The size was off by 27% (0.19 eV) at the median of 16, and typically 1.3 times the measured one, and the order was right in 96% of the pairs whose measurements differ by over 30%. In a few tests, a finer k-mesh, a thicker slab or single points in a second code, our DFT code, moved a guest's change in the relaxed work by about 0.01 eV, or under 1% of its cell's work. A harder search of 9 random cases moved none by over 0.01 eV. Those forms are included, but a face, or a guest on a site, may have a lower one too. The changes in the rigid work and the traction depend far more on the guest's form, and on how it lies to the cut: with N in AlN, two equally low forms give the first as 0.0 and −1.0 eV. ", "doubts": ["Some of these results are doubtful; see the notes after them."], "change_in_the_relaxed_work_eV_per_guest": {"r2SCAN": -0.85, "PBEsol": -0.79, "RPBE": -0.74, "r2SCAN+rVV10": -0.85}, "agreement_on_that_change": "The methods agree on the sign. They span 0.11 eV, or 14% of their mean size.", "change_in_the_relaxed_work_percent": {"r2SCAN": -15.9, "PBEsol": -13.9, "RPBE": -16.9, "r2SCAN+rVV10": -13.6}, "change_in_the_rigid_work_eV_per_guest": {"r2SCAN": -0.74, "PBEsol": -0.72, "RPBE": -0.64, "r2SCAN+rVV10": -0.75}, "change_in_the_peak_traction_percent": {"r2SCAN": -10.7, "PBEsol": -9.6, "RPBE": -9.5, "r2SCAN+rVV10": -10.2}, "agreement_on_the_traction's_change": "The methods agree on the sign. They span 1.2 percentage points, or 12% of their mean size.", "relaxed_work_of_separation_J_per_m2": {"with_guests": {"r2SCAN": 3.83, "PBEsol": 4.23, "RPBE": 3.04, "r2SCAN+rVV10": 4.6}, "clean": {"r2SCAN": 4.55, "PBEsol": 4.92, "RPBE": 3.66, "r2SCAN+rVV10": 5.33}}, "peak_traction_GPa": {"with_guests": {"r2SCAN": 31.0, "PBEsol": 34.4, "RPBE": 27.1, "r2SCAN+rVV10": 33.4}, "clean": {"r2SCAN": 34.7, "PBEsol": 38.0, "RPBE": 29.9, "r2SCAN+rVV10": 37.2}}, "cut": {"bonds_broken_in_the_cell": "9 Rh–Rh of 2.69 Å", "outermost_atoms": "3 Rh on both faces", "gap_between_its_atomic_planes_ang": 2.19}, "perfect_crystal_r2SCAN": {"space_group": "Fm-3m (225)", "conventional_cell_to_which_the_indices_refer": {"a_ang": 3.8}, "atoms": [{"element": "Rh", "neighbours_ang": "12 Rh at 2.687", "bader_charge_e": 0.0}]}, "guest_in_the_crystal_r2SCAN": {"distance_from_the_cut's_middle_ang": 0.0, "neighbours_ang": "6 Rh at 1.940", "bader_charge_e": -0.08, "expansion_along_the_normal_ang": 0.07, "starts_on_the_coarser_mesh": [{"start": "one of the search's", "ended": "as the one given"}, {"start": "one of the search's", "energy_eV": 0.22, "distance_from_the_cut's_middle_ang": 0.49, "neighbours_ang": "1 Rh at 1.729, 3 Rh at 1.749, 3 Rh at 3.097, 6 Rh at 3.140, 3 Rh at 3.247"}, {"start": "a shake of the best", "energy_eV": 0.0}], "structure": {"cell_ang": [[4.031, -2.327, 0.0], [4.031, 2.327, 0.0], [-1.344, 0.776, 15.428]], "atoms_ang": ["Rh 1.338 0.790 1.138", "Rh 2.682 1.543 3.330", "Rh 4.026 2.319 5.524", "Rh 5.371 3.095 7.718", "Rh 6.713 3.870 9.911", "Rh 8.058 4.645 12.099", "Rh 9.421 5.432 14.298", "Rh 4.006 0.757 1.138", "Rh 5.370 1.543 3.337", "Rh 6.714 2.319 5.524", "Rh 8.057 3.094 7.718", "Rh 9.401 3.870 9.912", "Rh 10.746 4.645 12.106", "Rh 12.089 5.399 14.298", "Rh 6.732 0.757 1.138", "Rh 8.056 1.544 3.330", "Rh 9.401 2.318 5.524", "Rh 10.744 3.094 7.718", "Rh 12.088 3.871 9.911", "Rh 13.433 4.645 12.106", "Rh 14.757 5.432 14.297", "H 8.057 4.646 15.432"]}}, "guest_on_a_face_r2SCAN": {"face": "upper", "height_over_the_host's_outermost_atom_ang": 0.95, "neighbours_ang": "3 Rh at 1.841, 3 Rh at 3.224", "bader_charge_e": -0.18, "moment_muB": 0.0, "work_function_eV": {"upper_face": 5.22, "lower_face": 5.13}, "moment_muB_per_cell": 2.41, "starts_on_the_coarser_mesh": [{"start": "one of the search's", "ended": "as the one given"}, {"start": "one of the search's", "energy_eV": 0.04, "face": "upper", "height_over_the_host's_outermost_atom_ang": 0.94, "neighbours_ang": "3 Rh at 1.834, 1 Rh at 3.113, 3 Rh at 3.220", "moment_muB": 0.0}, {"start": "a shake of the best", "energy_eV": 0.0}], "structure": {"cell_ang": [[4.031, -2.327, 0.0], [4.031, 2.327, 0.0], [0.0, 0.0, 25.7]], "atoms_ang": ["Rh 1.343 0.776 6.298", "Rh 2.687 1.552 8.445", "Rh 4.031 2.328 10.627", "Rh 5.374 3.103 12.832", "Rh 6.718 3.879 15.019", "Rh 8.059 4.653 17.209", "Rh 9.385 5.419 19.380", "Rh 4.031 0.776 6.298", "Rh 5.374 1.552 8.453", "Rh 6.718 2.327 10.627", "Rh 8.061 3.103 12.832", "Rh 9.405 3.879 15.039", "Rh 10.749 4.658 17.209", "Rh 12.112 5.419 19.380", "Rh 6.718 0.776 6.298", "Rh 8.061 1.552 8.453", "Rh 9.405 2.328 10.627", "Rh 10.749 3.103 12.832", "Rh 12.092 3.879 15.039", "Rh 13.438 4.653 17.209", "Rh 14.779 5.453 19.380", "H 2.687 1.552 20.334"]}}, "clean_slab_r2SCAN": {"work_function_eV": 5.12, "moment_muB_per_cell": 1.26, "largest_move_from_the_crystal's_sites_ang": 0.06, "gain_over_the_plane's_own_cell_by_reconstructing_J_per_m2": 0.01}, "rigid_opening_with_guests_r2SCAN": {"columns": ["opening_ang", "energy_J_per_m2", "traction_GPa"], "rows": ["0 | 0.0 | 0.09", "0.25 | 0.385 | 26.3", "0.45 | 0.976 | 31.0", "0.65 | 1.581 | 29.0", "0.9 | 2.239 | 23.4", "1.4 | 3.119 | 12.5", "2.2 | 3.713 | 3.87", "apart | 3.97 | –"]}, "rigid_opening_clean_r2SCAN": {"columns": ["opening_ang", "energy_J_per_m2", "traction_GPa"], "rows": ["0 | 0.0 | 0.19", "0.25 | 0.436 | 29.4", "0.45 | 1.096 | 34.7", "0.65 | 1.776 | 32.7", "0.9 | 2.523 | 26.9", "1.4 | 3.555 | 15.1", "2.2 | 4.286 | 4.89", "apart | 4.605 | –"]}, "notes_on_the_results": {"doubts": ["From either of two starts, a single point for PBEsol's value kept under half the moments of the state that it repeats, so it may be another magnetic state's.", "From either of two starts, a single point for RPBE's value kept under half the moments of the state that it repeats, so it may be another magnetic state's.", "r²SCAN gave the host's atoms at the faces moments of up to 0.17 μB, though the crystal isn't a magnet. It tends to overstate metals' magnetism."]}, "run_times": ["r²SCAN relaxation of the crystal, in VASP (1 atoms): 168 s on 16 vCPUs (AMD EPYC).", "a search of cuts and their faces on the learned potential PET-MAD (7 atoms): 60 s on 16 vCPUs (Intel Xeon).", "r²SCAN relaxation of a slab, in VASP (7 atoms): 399 s on 16 vCPUs (AMD EPYC).", "r²SCAN trial of moments, in VASP (7 atoms): 632 s on 16 vCPUs (AMD EPYC).", "r²SCAN relaxation of a slab, from a shake, in VASP (7 atoms): 745 s on 16 vCPUs (AMD EPYC).", "a search of faces in a wider cell on the learned potential PET-MAD (21 atoms): 223 s on 16 vCPUs (Intel Xeon).", "r²SCAN relaxation of a slab, in VASP, 4 runs (21 to 22 atoms): 465 to 2,245 s each on 32 vCPUs (AMD EPYC).", "r²SCAN relaxation of a slab, from a shake, in VASP, 2 runs (21 to 22 atoms): 4,707 to 5,549 s each on 32 vCPUs (Intel Xeon).", "a search of a guest's sites on the learned potential PET-MAD (21 atoms): 63 s on 16 vCPUs (Intel Xeon).", "r²SCAN single point of the closed cell, in VASP, 3 runs (21 to 22 atoms): 469 to 1,247 s each on 32 vCPUs (AMD EPYC, Intel Xeon).", "r²SCAN single point of a slab, in VASP, 5 runs (21 to 22 atoms): 1,222 to 8,095 s each on 32 vCPUs (AMD EPYC, Intel Xeon).", "r²SCAN single point of a partly opened cut, in VASP, 12 runs (21 to 22 atoms): 781 to 1,880 s each on 32 vCPUs (AMD EPYC, Intel Xeon).", "PBEsol relaxation of the crystal, in VASP (1 atoms): 27 s on 16 vCPUs (AMD EPYC).", "PBEsol single point of the closed cell, in VASP, 2 runs (21 to 22 atoms): 605 to 884 s each on 32 vCPUs (AMD EPYC, Intel Xeon).", "PBEsol single point of a slab, in VASP, 6 runs (21 to 22 atoms): 270 to 1,617 s each on 32 vCPUs (AMD EPYC, Intel Xeon).", "PBEsol single point of a partly opened cut, in VASP, 2 runs (21 to 22 atoms): 509 to 540 s each on 32 vCPUs (AMD EPYC, Intel Xeon).", "RPBE relaxation of the crystal, in VASP (1 atoms): 35 s on 16 vCPUs (AMD EPYC).", "RPBE single point of the closed cell, in VASP, 2 runs (21 to 22 atoms): 649 to 856 s each on 32 vCPUs (AMD EPYC, Intel Xeon).", "RPBE single point of a slab, in VASP, 6 runs (21 to 22 atoms): 238 to 1,240 s each on 32 vCPUs (AMD EPYC, Intel Xeon).", "RPBE single point of a partly opened cut, in VASP, 2 runs (21 to 22 atoms): 496 to 546 s each on 32 vCPUs (AMD EPYC, Intel Xeon).", "r²SCAN+rVV10 single point of the closed cell, in VASP, 2 runs (21 to 22 atoms): 1,013 to 1,080 s each on 32 vCPUs (AMD EPYC).", "r²SCAN+rVV10 single point of a slab, in VASP, 5 runs (21 to 22 atoms): 552 to 2,496 s each on 32 vCPUs (AMD EPYC, Intel Xeon).", "r²SCAN+rVV10 single point of a partly opened cut, in VASP, 2 runs (21 to 22 atoms): 823 to 1,000 s each on 32 vCPUs (AMD EPYC, Intel Xeon).", "a search of a guest's sites under the faces on the learned potential PET-MAD (21 atoms): 36 s on 16 vCPUs (Intel Xeon).", "a search of a guest's sites in the crystal on the learned potential PET-MAD (21 atoms): 53 s on 16 vCPUs (Intel Xeon).", "r²SCAN relaxation of the crystal with its guest, in VASP, 2 runs (22 atoms): 757 to 853 s each on 32 vCPUs (AMD EPYC, Intel Xeon).", "r²SCAN relaxation of the crystal with its guest, from a shake, in VASP (22 atoms): 3,317 s on 32 vCPUs (AMD EPYC)."]}